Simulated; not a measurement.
{"series": "Adsorption of the chlorosilanes on Si(100)-(2×1), with one H on each dimer atom", "what_changes": "the number of Cl", "about": "These values are gathered from the members' own records, and the series may have further members that aren't given here. A pair of members is compared in the methods that have both. The methods disagree on it if two put it in opposite orders, each by more than any stated margin, and it's otherwise too close to tell if one is within that margin. Signs are counted likewise. A percentage is null where the mean size is within the margin. Agreement between methods doesn't show that they're right.", "quantities": [{"quantity": "adsorption energy, in eV", "methods_and_checks": ["Plane-wave PAW DFT, with one adsorbate in a periodic slab's cell. A learned potential proposed the poses, r²SCAN+rVV10 relaxed the best, and the other functionals took its lowest structure, which they relaxed again on metals and left as it was elsewhere, so another form may be lower in them. Each value is for the lowest structure found in which the adsorbate stays whole, counted from the clean slab and the free adsorbate, and is negative for binding. A member that reacted in every start, or in effect in its lowest structure, is missing. Reactions weren't searched for and no barrier was calculated, so a member with no remark on a lower product may be only metastable too. Members can also differ in their cell, as each one's coverage shows, and unlike surfaces in their slab's thickness and in how fully they're ended."], "members": [{"member": "SiH4", "note": "0.8 per nm²; no bond to the surface; its class is unchecked against measurements", "r²SCAN+rVV10": -0.19, "rev-vdW-DF2": -0.2, "RPBE-D3": -0.18, "HSE06-D3": -0.3, "ωB97M-V": -0.27}, {"member": "SiH3Cl", "note": "0.8 per nm²; no bond to the surface; its class is unchecked against measurements", "r²SCAN+rVV10": -0.26, "rev-vdW-DF2": -0.27, "RPBE-D3": -0.24, "HSE06-D3": -0.39, "ωB97M-V": -0.34}, {"member": "SiHCl3", "note": "0.8 per nm²; no bond to the surface; its class is unchecked against measurements", "r²SCAN+rVV10": -0.3, "rev-vdW-DF2": -0.3, "RPBE-D3": -0.3, "HSE06-D3": -0.46, "ωB97M-V": -0.39}, {"member": "SiCl4", "note": "0.8 per nm²; no bond to the surface; its class is unchecked against measurements", "r²SCAN+rVV10": -0.3, "rev-vdW-DF2": -0.3, "RPBE-D3": -0.29, "HSE06-D3": -0.46, "ωB97M-V": -0.4}], "agreement": {"margin": 0.05, "all methods": {"on_each_member's_sign": {"agree": 4, "disagree": 0}, "on_each_pair's_order": {"agree": 3, "disagree": 0, "too_close_to_tell": 3}}, "rev-vdW-DF2 against r²SCAN+rVV10": {"on_each_member's_sign": {"agree": 4, "disagree": 0}, "on_each_pair's_order": {"agree": 3, "disagree": 0, "too_close_to_tell": 3}, "mean_difference": -0.005, "mean_absolute_difference_as_percent_of_the_mean_size": 1.9, "mean_absolute_difference_in_changes_between_members_as_percent_of_their_mean_size": 10.8}, "RPBE-D3 against r²SCAN+rVV10": {"on_each_member's_sign": {"agree": 4, "disagree": 0}, "on_each_pair's_order": {"agree": 3, "disagree": 0, "too_close_to_tell": 3}, "mean_difference": 0.01, "mean_absolute_difference_as_percent_of_the_mean_size": 3.8, "mean_absolute_difference_in_changes_between_members_as_percent_of_their_mean_size": 16.2}, "HSE06-D3 against r²SCAN+rVV10": {"on_each_member's_sign": {"agree": 4, "disagree": 0}, "on_each_pair's_order": {"agree": 3, "disagree": 0, "too_close_to_tell": 3}, "mean_difference": -0.14, "mean_absolute_difference_as_percent_of_the_mean_size": 53.3, "mean_absolute_difference_in_changes_between_members_as_percent_of_their_mean_size": 48.6}, "ωB97M-V against r²SCAN+rVV10": {"on_each_member's_sign": {"agree": 4, "disagree": 0}, "on_each_pair's_order": {"agree": 3, "disagree": 0, "too_close_to_tell": 3}, "mean_difference": -0.0875, "mean_absolute_difference_as_percent_of_the_mean_size": 33.3, "mean_absolute_difference_in_changes_between_members_as_percent_of_their_mean_size": 18.9}}}]}